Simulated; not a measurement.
{"reaction": "Pt(CH3)2(CO) + HBr → PtH(CH3)2Br(CO)", "what": "Oxidative addition in the gas: the metal inserts into the Br–H bond of HBr.", "about": "One reaction of two uncharged molecules in the gas. The first is a precursor for atomic layer or chemical vapour deposition, a fragment of one or the product of its earlier exchanges, and the other a co-reactant, etchant, by-product or radical that it may meet. Such reactions run where doses overlap, and are only analogues of those on a surface. The reaction was listed by rule, so the same pair may react faster in another way, and its molecules may never have been made. Each is taken as a monomer, though some, such as BH3 and many of Al's, dimerise. Formulas show which atoms are joined, and no multiple bonds.", "method": {"program": "PySCF 2.15.1, in Gaussian basis sets with density fitting. Elements beyond Kr have scalar-relativistic core potentials, and lighter ones no relativity.", "search": "The learned potential OrbMol-v2 searched each molecule's shapes, conformers and spins. It sought the path from random guesses with the bonds half made, and by drawing the free molecules together, and followed each saddle down on both sides. Isomers of one complex are taken to interconvert freely.", "structures": "The lowest few forms of each molecule and the lowest path's saddles were relaxed in ωB97X-D3(BJ), in def2-TZVP with def2-SVP on C and H. So were that path's intermediates, and the reactants' complex and the deepest one where the potential binds them by over 34 kJ/mol, in one whole spin. That functional also gave the harmonic vibrations (by finite differences), the dipoles, the Mayer bond orders and the Hirshfeld charges, whose free atoms are spherical, spin-restricted Hartree–Fock ones.", "energies": "Single points on those structures in def2-TZVPD, with no counterpoise correction. ωB97M-V is the main method, and each molecule has the spin that is lowest in it. Open shells are unrestricted, and so is a singlet saddle, pair's complex or molecule with a partly filled d shell, where ωB97X-D3(BJ) finds that lower. Those states were tested for stability only in that functional, from which the others start. The d⁰ molecules of Cr, Ru and Os were tested too, unless a doubt says otherwise, but are taken as open shells only where all four functionals prefer that by 8 kJ/mol or more, since exact exchange favours it. Other singlet molecules are restricted and untested. r²SCAN has no exact exchange, and usually puts barriers too low. Spin–orbit coupling is left out, but for the levels of free O, OH and halogen atoms, which are from separate first-order PBE0 runs in our DFT code.", "CCSD(T)": "On restricted Hartree–Fock orbitals with a frozen core, in def2-TZVPP, plus MP2's change on going to def2-QZVPP. It isn't extrapolated to a complete basis. Transition metals' outer s and p shells, and the d shells of Ga to Br and In to I, are correlated in these valence bases with no counterpoise correction, which overbinds their saddles and complexes (by up to 26 kJ/mol, or 39%, in a few tests in MP2).", "thermal_terms": "Ideal gases at 1 bar, of rigid rotors with unscaled harmonic vibrations, each in one conformer. The entropy of modes under about 100 cm⁻¹ is damped by Grimme's formula. All the methods share these terms.", "rates": "Transition-state theory from the free reactants over each saddle, with Eckart's tunnelling. That is in series with their meeting, as hard spheres 5 Å across, and with the products' parting, by detailed balance with such a meeting (or for a single product, with its falling apart at kT/h). They're forward rates, in the limit of high pressure, with any complex in a steady state. An error of 10 kJ/mol changes one eightfold at 300 °C. The shared entropies' error can be tenfold too, and isn't in the spread."}, "known_errors": ["Against measurements on small molecules, ωB97M-V missed three of our five marks. Its reaction enthalpies are off by 7 kJ/mol on average (8%) in 27 cases with no transition metal, which passed, and by 20 (24%) in 14 with one, which missed. Its 16 rates of abstraction are off threefold on average, which passed. Its 12 other rates are off twentyfold, and their changes between like cases by 106%, which missed. The worst are its only two of transition metals: Ti(NMe2)4 with NH3 is ten million times too slow, for no known reason, and Fe(CO)4 with H2, which changes spin, 20,000 times too fast. Its 20 activation energies are off by 7 kJ/mol (42%), which missed. In that order CCSD(T), which lacks that Ti case, is off by 6%, 16%, elevenfold, eightfold and 21%. Four more cases have no calculated rate. Nearly all the rates are of silanes and germanes, and none is of Mo, W, Ru, Rh or Ir, nor of an exchange between centres, a silylation, an addition to an oxo or a transfer of O.", "In 47 random cases with a rate, most of them small, a separate search from other random starts gave one over ten times higher in 1 (2%), by 300,000 times, and over ten times lower in 2.", "DFT refines only the potential's lowest saddle for a stage, unless that fails. "], "molecules": {"Pt(CH3)2(CO)": {"spin": "singlet", "charges_e": ["Pt +0.26"], "dipole_D": 0.63, "symmetry_number": 1}, "HBr": {"spin": "singlet", "reacting_bonds": ["Br–H 1.42 Å, order 0.99"], "charges_e": ["Br -0.10"], "dipole_D": 0.95, "symmetry_number": 1}, "PtH(CH3)2Br(CO)": {"spin": "singlet", "reacting_bonds": ["Pt–Br 2.47 Å, order 0.71", "Pt–H 1.53 Å, order 0.82"], "charges_e": ["Pt +0.39"], "dipole_D": 4.58, "symmetry_number": 1}}, "the_parted_bond_in_the_product": "Br–H 3.80 Å, order 0.06", "reaction_enthalpy_at_298_K_kJ_mol": {"ωB97M-V": -66.1, "PBE0-D3(BJ)": -64.7, "r²SCAN-D4": -71.4, "CCSD(T)": -72.5, "range": "7.8 kJ/mol, 11% of their mean size", "signs": "agree"}, "of_which_zero_point_kJ_mol": 12.6, "reaction_entropy_at_298_K_J_mol_K": -143.9, "ωB97M-V_reaction_free_energy_at_1_bar_kJ_mol": {"100 °C": -12.2, "200 °C": 2.5, "300 °C": 17.0, "400 °C": 31.5}, "paths": [{"whole_spin": "singlet", "tries": 192, "path": "The lowest found. A lower one may exist.", "stages": [{"saddle_between": "an intermediate with both the old and the new bonds and the product, by descents in DFT", "imaginary_mode_cm-1": "458i", "enthalpy_over_the_free_reactants_at_298_K_kJ_mol": {"ωB97M-V": -31.2, "PW6B95-D3(BJ)": -30.9, "PBE0-D3(BJ)": -41.0, "r²SCAN-D4": -49.7, "CCSD(T)": -41.6, "range": "18.8 kJ/mol, 48% of their mean size", "signs": "agree"}, "of_which_zero_point_kJ_mol": 4.5, "entropy_at_298_K_J_mol_K": -148.1, "parting": ["Br–H 1.86 Å, order 0.37"], "forming": ["Pt–Br 2.55 Å, order 0.54", "Pt–H 1.59 Å, order 0.67"], "charge_on_the_first_reactants_atoms_e": 0.14, "structure_Å": "Pt 0.00 0.00 0.00; C -1.10 -1.28 1.18; H -0.51 -1.69 2.00; H -1.92 -0.67 1.61; H -1.54 -2.10 0.60; C 1.16 0.27 1.67; H 1.65 -0.66 1.98; H 1.94 1.03 1.48; H 0.52 0.61 2.50; C -1.19 -0.31 -1.58; O -1.85 -0.51 -2.47; Br 1.52 1.50 -1.40; H 1.34 -0.26 -0.81"}], "lowest_complexes_found": [{"what": "the reactants' complex", "enthalpy_over_the_free_reactants_at_298_K_kJ_mol": {"ωB97M-V": -48.7, "PW6B95-D3(BJ)": -42.9, "PBE0-D3(BJ)": -48.5, "r²SCAN-D4": -46.1, "range": "5.8 kJ/mol, 12% of their mean size", "signs": "agree"}, "entropy_at_298_K_J_mol_K": -140.8, "parting": ["Br–H 1.43 Å, order 0.95"], "forming": ["Pt–Br 2.60 Å, order 0.31", "Pt–H 3.10 Å, order 0.00"], "charge_on_the_first_reactants_atoms_e": -0.19}]}], "rates": {"°C": [100, 200, 300, 400], "log10_rate_constant_cm3_per_molecule_and_s": {"ωB97M-V": [-10.0, -10.5, -10.9, -11.2], "PBE0-D3(BJ)": [-9.6, -9.8, -10.1, -10.5], "r²SCAN-D4": [-9.6, -9.5, -9.7, -9.9], "CCSD(T)": [-9.6, -9.7, -10.1, -10.5], "range": [0.4, 1.0, 1.2, 1.3]}, "ωB97M-V_log10_chance_per_collision": [-0.4, -1.0, -1.5, -1.8], "ωB97M-V_limited_at_300_°C_by": "a saddle", "ωB97M-V_tunnelling_factor_at_the_highest_saddle": [1.0, 1.0, 1.0, 1.0]}, "doubts": ["A single product has to lose its energy in collisions, so at a reactor's low pressure the rate can be far lower, or the product may fall apart in another way.", "Some of these results are doubtful; see the notes after them."], "notes_on_the_results": {"doubts": ["PtH(CH3)2Br(CO) didn't converge in PW6B95-D3(BJ).", "In ωB97X-D3(BJ) PtH(CH3)2Br(CO) has a singlet form at least 80 kJ/mol lower, in which a new C–H bond has formed, so it may not last.", "In DFT the singlet path stops at an intermediate, and the rest of the way wasn't followed, so a higher saddle may have been missed.", "Its highest saddle lies below the free reactants in electronic energy, where transition-state theory overstates the rate. No barrier was sought on the way into the complex before it."]}, "run_times": ["search over shapes, conformers and spins, with the learned potential OrbMol-v2, 3 runs (2 to 13 atoms): 14 to 66 s each on 4 vCPUs (AMD EPYC, Intel Xeon).", "ωB97X-D3(BJ) relaxations and vibrations, and single points in four functionals, in PySCF, 2 runs (11 to 13 atoms): 239 to 1,893 s each on 8 vCPUs (AMD EPYC, Intel Xeon).", "ωB97X-D3(BJ) relaxations and vibrations, and single points in four functionals, in PySCF (2 atoms): 10 s on 4 vCPUs (AMD EPYC).", "search for a reaction's path, with the learned potential OrbMol-v2, 2 runs (13 atoms): 312 to 490 s each on 16 vCPUs (AMD EPYC, Intel Xeon).", "ωB97X-D3(BJ) saddle search and vibrations, and single points in four functionals, in PySCF (13 atoms): 1,562 s on 8 vCPUs (AMD EPYC).", "ωB97X-D3(BJ) relaxation of a complex, its vibrations, and single points in four functionals, in PySCF (13 atoms): 731 s on 8 vCPUs (AMD EPYC).", "CCSD(T) in a triple-zeta basis, and MP2 in that and a quadruple-zeta one, in PySCF, 3 runs (11 to 13 atoms): 671 to 3,859 s each on 16 vCPUs (AMD EPYC, Intel Xeon).", "CCSD(T) in a triple-zeta basis, and MP2 in that and a quadruple-zeta one, in PySCF (2 atoms): 6 s on 4 vCPUs (AMD EPYC)."]}